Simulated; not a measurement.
{"material": "P6₃mc GaN(0001)A on R-3m YOF(0001)", "family": "junctions of semiconductors and insulators", "design": {"substrate": "YOF", "film": "GaN", "fit": 1}, "method": "One abrupt interface between two stoichiometric slabs in vacuum, at 0 K, with the film strained to the substrate. Indices are on the axes of each space group's standard setting. Each crystal was relaxed beforehand in r²SCAN+rVV10 in VASP. The learned potential PET-MAD ranked its faces and endings, and with D3 chose the arrangement, and but for magnetic metals and some other magnets set the film's thinning and inner displacements and each slab's far face, which DFT holds as they are. r²SCAN+rVV10 in our DFT code (PAW, 480 eV, dipole correction) relaxed up to 6 Å on each side of the interface, and the same atoms of each slab alone, for up to three pairs of endings. The values are those of the pair with the highest work of separation less the cost of its two cuts, which is the potential's less what the bare slabs gain in DFT. Band edges are those of the unstrained bulk crystals in HSE06, plus any spin–orbit shift from r²SCAN in VASP, lined up by the atoms' potentials in each slab's middle, and followed to the interface along any field there.", "check_against_measurements": {"summary": "The valence offsets were compared with published measurements on 103 pairs, whatever face was measured, and the conduction offsets on 40, many of them derived from measured gaps. They were 0.91 and 0.93 eV off (root mean square). Half of the valence offsets were within 0.38 eV, but 19 missed by over 1 eV, and the worst by 3.9 eV. Sorted afterwards, those with a face that is said to be made neutral by a partly filled plane, or with a warning of a field, did no better than predicting no change, and those with a gap of over 6 eV were about 1.2 eV off. The work and the dipole are unchecked. About a fifth of the library was added after this comparison: most of its magnets, ordered alloys and semimetals, every crystal of over 24 atoms, and those with Pr, Nd or a noble gas.", "properties": {"valence offset": {"bar": "missed, with a mean error in a change of 0.92 eV, against a bar of 0.35 and 1.76 for predicting no change", "least_change_taken_as_resolved": "0.95 eV"}, "conduction offset": {"bar": "missed, with a mean error in a change of 0.70 eV, against a bar of 0.35 and 1.42 for predicting no change", "least_change_taken_as_resolved": "0.95 eV"}}}, "known_limit": "Our DFT code often warns that a k-mesh, which is shifted off Γ, lacks the crystal's symmetry. For 107 bulk crystals with that warning, the HSE06 gaps were within 0.1 eV of VASP's. Its effect on the slabs is untested.", "warnings": ["Nothing tests how far the two crystals would react in time, or whether this interface could be grown. Other faces, endings or oxygen contents can give very different values."], "caution": "Some of these results are doubtful; see the notes after them.", "substrate": {"formula": "YOF", "space_group": "R-3m", "lattice_lengths_A": [3.786, 3.786, 18.832], "face": "(0001)", "cells_in_the_ending": 1, "outer_planes_before_relaxing": "F, Y at 1.0 Å, O at 1.6 Å", "on_the_relaxed_bare_face": "each element's outermost atom lies at a depth of 0.0 Å for F, 1.1 Å for Y and 1.6 Å for O", "hse06_gap_eV": 6.66, "r2scan_rvv10_gap_without_spin_orbit_coupling_eV": 5.47, "spin_orbit_coupling_included": true, "bare_ionisation_energy_eV": 7.53, "bare_electron_affinity_eV": 0.87}, "film": {"formula": "GaN", "space_group": "P6_3mc", "lattice_lengths_A": [3.182, 3.182, 5.183], "face": "(0001)A", "cells_in_the_ending": 4, "outer_planes_before_relaxing": "N, Ga₄ at 2.0 Å, N₄ at 2.6 Å", "on_the_relaxed_bare_face": "each element's outermost atom lies at a depth of 0.0 Å for N and 1.1 Å for Ga", "note": "The lattice lengths are the unstrained crystal's, and the bare levels the strained film's.", "hse06_gap_eV": 3.2, "r2scan_rvv10_gap_without_spin_orbit_coupling_eV": 2.32, "spin_orbit_coupling_included": true, "bare_ionisation_energy_eV": 7.39, "bare_electron_affinity_eV": 4.19}, "fit": "4 cells of GaN(0001)A on 3 of YOF(0001), with [2-1-10] along [10-10], in 37.2 Å² and 126 atoms; the film is strained by +3.0% and +3.0% in the plane and −1.4% along its normal", "values": {"valence_offset_eV": 0.41, "conduction_offset_eV": -3.05, "work_of_separation_J_per_m2": 1.46, "shortest_distance_across_A": 1.85, "interface_dipole_eV": 0.27, "alignment": "straddling (type I), with the lower conduction edge in GaN and the higher valence edge in GaN"}, "standard_errors": {}, "definitions": {"valence_offset_eV": "The film's valence edge less the substrate's.", "conduction_offset_eV": "The film's conduction edge less the substrate's.", "work_of_separation_J_per_m2": "The energy to part the interface into two relaxed slabs, with the film still strained.", "shortest_distance_across_A": "The shortest distance between an atom of the substrate and one of the film.", "interface_dipole_eV": "How far joining raises the film's levels against the substrate's, from where a common vacuum level puts them."}, "search": ["the learned potential PET-MAD, with D3's dispersion, relaxed 32 placings of 2 pairs of endings, and has a work of separation of 1.46 J/m² for this one", "YOF ends, before relaxing and in one cell of its face, in F, Y at 1.0 Å, O at 1.6 Å", "GaN(0001)A is made neutral by a partly filled outer plane, and ends, before relaxing and in 4 cells of its face, in N, Ga₄ at 2.0 Å, N₄ at 2.6 Å"], "other_endings": ["in the same DFT with GaN ending in Ga₃, N₄ at 0.6 Å, Ga₄ at 2.6 Å, which ranks 1.13 J/m² behind: valence offset +2.38 eV, conduction offset −1.08 eV, dipole +0.76 eV and work of separation 0.59 J/m², with a bare ionisation energy of 5.91 eV for GaN and Ga–F nearest across (its joined cell's furthest atom, of Ga, moved 0.37 Å; less sure, for a field in a slab, next to no gap in the joined cell and states deep in a bare slab's gap)"], "bonding": "shortest distance across 1.85 Å (Ga–F, the film's atom first); contacts within 1.17 times their covalent radii and 0.7 Å of both atoms' shortest: Ga–F 8.1 per nm² at 1.85–1.86 Å, N–Y 8.1 per nm² at 2.38–2.43 Å", "structure": {"cell_A": [[0.0, 6.558, 0.0], [-5.679, -3.279, 0.0], [0.0, 0.0, 56.0]], "symbols": "F Y O O Y F F Y O O Y F F Y O O Y F F Y O O Y F F Y O O Y F F Y O O Y F F Y O O Y F F Y O O Y F F Y O O Y F N N N Ga Ga Ga Ga N N N N Ga Ga Ga Ga N N N N Ga Ga Ga Ga N N N N Ga Ga Ga Ga N N N N Ga Ga Ga Ga N N N N Ga Ga Ga Ga N N N N Ga Ga Ga Ga N N N N Ga Ga Ga Ga N N N N Ga Ga Ga Ga N", "substrate_atoms": 54, "positions_from_the_learned_potential_A": [[-1.89, 1.1, 7.52], [-3.79, 2.19, 8.58], [-3.78, 0.0, 9.15], [-3.79, 2.19, 10.83], [-0.0, 0.0, 11.4], [-1.89, 1.09, 12.46], [-1.89, 3.28, 13.81], [-1.89, 1.09, 14.86], [-3.79, 2.19, 15.41], [-1.89, 1.09, 17.13], [-3.79, 2.19, 17.69], [-3.79, 0.0, 18.73], [-3.78, 2.19, 20.13], [-5.66, -3.27, 21.17], [-1.9, 1.03, 21.74], [-1.89, 3.18, 23.44], [-1.91, 0.9, 24.04], [-2.19, 2.23, 25.86], [-3.78, -2.18, 7.52], [-5.68, -1.09, 8.58], [-5.68, 3.28, 9.15], [-5.68, -1.09, 10.83], [-1.89, 3.28, 11.4], [-3.79, 4.37, 12.46], [-3.79, -0.0, 13.81], [-3.79, 4.37, 14.86], [-5.68, -1.09, 15.41], [-3.79, 4.37, 17.13], [-5.68, -1.09, 17.69], [-5.68, 3.28, 18.73], [-0.0, 2.18, 20.13], [-1.9, 3.26, 21.17], [-3.73, -2.16, 21.73], [-3.89, 0.05, 23.45], [-3.62, -2.08, 24.03], [-4.92, -2.38, 25.85], [-5.68, 1.1, 7.52], [-1.89, 5.46, 8.58], [-1.89, 3.28, 9.15], [-1.89, -1.09, 10.83], [-3.79, 0.0, 11.4], [-5.68, 1.09, 12.46], [-0.0, 6.56, 13.81], [-5.68, 1.09, 14.86], [-1.89, 5.46, 15.41], [-0.0, 4.37, 17.13], [-1.89, 5.46, 17.69], [-1.89, 3.28, 18.73], [-1.9, -1.09, 20.08], [-3.81, 0.01, 21.17], [-0.05, 4.4, 21.72], [-5.59, 3.32, 23.45], [-0.18, 4.48, 24.01], [-4.73, 0.77, 25.87], [-3.87, 2.32, 48.48], [-1.07, 3.94, 48.48], [-1.07, 0.71, 48.48], [-4.99, -2.85, 47.93], [-4.98, 0.93, 47.93], [-2.0, 2.32, 47.99], [-1.71, -0.96, 47.93], [-4.83, -2.58, 46.01], [-4.83, 0.67, 46.0], [-2.0, 2.32, 45.98], [-2.02, -0.95, 46.01], [-3.89, -0.95, 45.41], [-3.86, 2.32, 45.41], [-1.07, 3.93, 45.41], [-1.07, 0.71, 45.41], [-3.9, -0.95, 43.46], [-3.9, 2.32, 43.46], [-1.06, 3.96, 43.46], [-1.06, 0.68, 43.46], [-4.84, -2.59, 42.86], [-4.84, 0.68, 42.86], [-2.0, 2.32, 42.86], [-2.0, -0.95, 42.86], [-4.84, -2.59, 40.9], [-4.84, 0.69, 40.9], [-2.0, 2.33, 40.9], [-2.0, -0.95, 40.9], [-3.89, -0.95, 40.31], [-3.89, 2.33, 40.31], [-1.05, 3.97, 40.31], [-1.05, 0.69, 40.31], [-3.9, -0.95, 38.35], [-3.9, 2.32, 38.35], [-1.06, 3.96, 38.35], [-1.06, 0.68, 38.35], [-4.84, -2.59, 37.75], [-4.84, 0.68, 37.75], [-2.0, 2.32, 37.75], [-2.0, -0.95, 37.75], [-4.84, -2.59, 35.79], [-4.84, 0.69, 35.79], [-2.0, 2.33, 35.79], [-2.0, -0.95, 35.79], [-3.89, -0.95, 35.2], [-3.89, 2.33, 35.2], [-1.05, 3.97, 35.2], [-1.05, 0.69, 35.2], [-3.9, -0.95, 33.24], [-3.9, 2.32, 33.24], [-1.06, 3.96, 33.24], [-1.06, 0.68, 33.24], [-4.84, -2.59, 32.64], [-4.84, 0.68, 32.64], [-2.0, 2.32, 32.64], [-2.0, -0.95, 32.64], [-4.85, -2.58, 30.68], [-4.84, 0.68, 30.68], [-2.0, 2.32, 30.68], [-2.0, -0.96, 30.7], [-3.86, -0.96, 30.08], [-3.9, 2.33, 30.14], [-1.07, 3.98, 30.08], [-1.07, 0.66, 30.08], [-3.85, -0.95, 28.13], [-3.91, 2.34, 28.19], [-1.06, 3.96, 28.12], [-1.08, 0.65, 28.13], [-4.85, -2.57, 27.7], [-4.83, 0.67, 27.71], [-2.0, 2.31, 27.7], [-1.98, -0.98, 27.19], [-1.92, -1.07, 25.33]], "relaxed_positions_A": [[-1.89, 1.1, 7.52], [-3.79, 2.19, 8.58], [-3.78, 0.0, 9.15], [-3.79, 2.19, 10.83], [-0.0, 0.0, 11.4], [-1.89, 1.09, 12.46], [-1.89, 3.28, 13.81], [-1.89, 1.09, 14.86], [-3.79, 2.19, 15.41], [-1.89, 1.09, 17.13], [-3.79, 2.19, 17.69], [-3.79, 0.0, 18.73], [-3.78, 2.19, 20.11], [-5.66, -3.27, 21.14], [-1.89, 1.03, 21.72], [-1.88, 3.18, 23.42], [-1.9, 0.91, 24.01], [-2.17, 2.22, 25.84], [-3.78, -2.18, 7.52], [-5.68, -1.09, 8.58], [-5.68, 3.28, 9.15], [-5.68, -1.09, 10.83], [-1.89, 3.28, 11.4], [-3.79, 4.37, 12.46], [-3.79, 0.0, 13.81], [-3.79, 4.37, 14.86], [-5.68, -1.09, 15.41], [-3.79, 4.37, 17.13], [-5.68, -1.09, 17.69], [-5.68, 3.28, 18.73], [-0.0, 2.18, 20.11], [-1.89, 3.25, 21.14], [-3.73, -2.16, 21.71], [-3.88, 0.05, 23.43], [-3.63, -2.1, 24.0], [-4.92, -2.38, 25.83], [-5.68, 1.1, 7.52], [-1.89, 5.46, 8.58], [-1.89, 3.28, 9.15], [-1.89, -1.09, 10.83], [-3.79, 0.0, 11.4], [-5.68, 1.09, 12.46], [0.0, 6.56, 13.81], [-5.68, 1.09, 14.86], [-1.89, 5.46, 15.41], [0.0, 4.37, 17.13], [-1.89, 5.46, 17.69], [-1.89, 3.28, 18.73], [-1.9, -1.09, 20.06], [-3.81, 0.01, 21.15], [-0.05, 4.4, 21.69], [-5.59, 3.32, 23.42], [-0.17, 4.47, 23.98], [-4.74, 0.77, 25.86], [-3.87, 2.32, 48.47], [-1.07, 3.94, 48.47], [-1.07, 0.71, 48.47], [-4.99, -2.85, 47.92], [-4.98, 0.93, 47.92], [-2.0, 2.32, 47.98], [-1.71, -0.96, 47.92], [-4.83, -2.58, 46.0], [-4.83, 0.67, 45.99], [-2.0, 2.32, 45.97], [-2.02, -0.95, 46.0], [-3.89, -0.96, 45.4], [-3.86, 2.32, 45.4], [-1.07, 3.93, 45.4], [-1.07, 0.71, 45.4], [-3.89, -0.96, 43.45], [-3.89, 2.32, 43.45], [-1.05, 3.96, 43.45], [-1.05, 0.68, 43.45], [-4.84, -2.59, 42.85], [-4.84, 0.68, 42.85], [-2.0, 2.32, 42.85], [-2.0, -0.96, 42.85], [-4.84, -2.59, 40.89], [-4.84, 0.69, 40.89], [-2.0, 2.33, 40.89], [-2.0, -0.95, 40.89], [-3.89, -0.95, 40.3], [-3.89, 2.33, 40.3], [-1.05, 3.97, 40.3], [-1.05, 0.69, 40.3], [-3.89, -0.96, 38.34], [-3.89, 2.32, 38.34], [-1.05, 3.96, 38.34], [-1.05, 0.68, 38.34], [-4.84, -2.59, 37.74], [-4.84, 0.68, 37.74], [-2.0, 2.32, 37.74], [-2.0, -0.96, 37.74], [-4.84, -2.59, 35.78], [-4.84, 0.69, 35.78], [-2.0, 2.33, 35.78], [-2.0, -0.95, 35.78], [-3.89, -0.95, 35.19], [-3.89, 2.33, 35.19], [-1.05, 3.97, 35.19], [-1.05, 0.69, 35.19], [-3.89, -0.96, 33.23], [-3.89, 2.32, 33.23], [-1.05, 3.96, 33.23], [-1.05, 0.68, 33.23], [-4.84, -2.59, 32.63], [-4.84, 0.68, 32.63], [-2.0, 2.32, 32.63], [-2.0, -0.96, 32.63], [-4.85, -2.58, 30.67], [-4.84, 0.68, 30.67], [-2.0, 2.32, 30.67], [-2.0, -0.96, 30.69], [-3.86, -0.95, 30.07], [-3.9, 2.33, 30.12], [-1.07, 3.98, 30.07], [-1.07, 0.66, 30.07], [-3.85, -0.95, 28.12], [-3.91, 2.34, 28.16], [-1.06, 3.96, 28.11], [-1.07, 0.65, 28.11], [-4.85, -2.56, 27.68], [-4.83, 0.68, 27.7], [-2.0, 2.31, 27.68], [-1.98, -0.98, 27.18], [-1.92, -1.07, 25.33]], "largest_force_eV_per_A": 0.07}, "notes_on_the_results": {"warnings": ["Alone, the slab of GaN carries a field, by which its bare levels were moved 0.15 eV.", "Alone, the slab of GaN has states deep in its gap, as a face that isn't fully reconstructed does. Its bare levels, the dipole and the work may therefore be far from a real surface's, and so may the line-up where the crystals hardly bond.", "The joined cell has next to no gap in r²SCAN, so the offsets depend on how the states there are filled.", "The joined cell has rearranged, moving an atom of F in YOF by 3.3 Å, and another search could end elsewhere.", "The crystals have begun to react or mix, and the values include that. These atoms have lost at least half of their shortest bonds to their own crystal, and are bonded to the other: 3 F of YOF (from Y to Ga).", "Alone, the slab of GaN has rearranged, moving an atom of N by 2.0 Å. Its bare levels are that slab's, and the work is measured against it."]}, "run_times": ["structure search with the learned potential PET-MAD and D3 (126 atoms): 479 s on 16 vCPUs (AMD EPYC).", "r²SCAN+rVV10 potentials and edges of a bulk crystal in our DFT code, 2 runs (4 to 6 atoms): 6 to 11 s each on 16 vCPUs (AMD EPYC, Intel Xeon).", "HSE06 band edges of a bulk crystal in our DFT code, 2 runs (4 to 6 atoms): 9 s each on 16 vCPUs (AMD EPYC, Intel Xeon).", "r²SCAN+rVV10 relaxation of a slab in our DFT code, 5 runs (54 to 126 atoms): 69 to 940 s each on 16 vCPUs (AMD EPYC, Intel Xeon).", "r²SCAN+rVV10 single point of a slab in our DFT code, 5 runs (54 to 126 atoms): 32 to 169 s each on 16 vCPUs (AMD EPYC, Intel Xeon)."]}